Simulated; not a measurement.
{"series": "Adsorption of RuCp2 on the H-ended close-packed faces of group IV", "what_changes": "the crystal", "about": "These values are gathered from the members' own records, and the series may have further members that aren't given here. A pair of members is compared in the methods that have both. The methods disagree on it if two put it in opposite orders, each by more than any stated margin, and it's otherwise too close to tell if one is within that margin. Signs are counted likewise. A percentage is null where the mean size is within the margin. Agreement between methods doesn't show that they're right.", "quantities": [{"quantity": "adsorption energy, in eV", "methods_and_checks": ["Plane-wave PAW DFT, with one adsorbate in a periodic slab's cell. A learned potential proposed the poses, r²SCAN+rVV10 relaxed the best, and the other functionals took its lowest structure, which they relaxed again on metals and left as it was elsewhere, so another form may be lower in them. Each value is for the lowest structure found in which the adsorbate stays whole, counted from the clean slab and the free adsorbate, and is negative for binding. A member that reacted in every start, or in effect in its lowest structure, is missing. Reactions weren't searched for and no barrier was calculated, so a member with no remark on a lower product may be only metastable too. Members can also differ in their cell, as each one's coverage shows, and unlike surfaces in their slab's thickness and in how fully they're ended."], "members": [{"member": "diamond(111), with one H on each top C atom", "note": "1.1 per nm²; no bond to the surface; its class is unchecked against measurements", "r²SCAN+rVV10": -0.48, "rev-vdW-DF2": -0.4, "RPBE-D3": -0.46, "HSE06-D3": -0.52, "ωB97M-V": -0.59}, {"member": "4H-SiC(000-1), with one H on each top C atom", "note": "1.0 per nm²; no bond to the surface; its class is unchecked against measurements", "r²SCAN+rVV10": -0.47, "rev-vdW-DF2": -0.43, "RPBE-D3": -0.55, "HSE06-D3": -0.62, "ωB97M-V": -0.59}, {"member": "4H-SiC(0001), with one H on each top Si atom", "note": "1.0 per nm²; no bond to the surface; its class is unchecked against measurements", "r²SCAN+rVV10": -0.37, "rev-vdW-DF2": -0.35, "RPBE-D3": -0.42, "HSE06-D3": -0.51, "ωB97M-V": -0.48}, {"member": "Si(111), with one H on each top Si atom", "note": "0.9 per nm²; no bond to the surface; its class is unchecked against measurements", "r²SCAN+rVV10": -0.39, "rev-vdW-DF2": -0.39, "RPBE-D3": -0.42, "HSE06-D3": -0.53, "ωB97M-V": -0.49}, {"member": "Ge(111), with one H on each top Ge atom", "note": "0.8 per nm²; no bond to the surface; its class is unchecked against measurements", "r²SCAN+rVV10": -0.42, "rev-vdW-DF2": -0.38, "RPBE-D3": -0.44, "HSE06-D3": -0.56, "ωB97M-V": -0.5}], "agreement": {"margin": 0.05, "all methods": {"on_each_member's_sign": {"agree": 5, "disagree": 0}, "on_each_pair's_order": {"agree": 1, "disagree": 0, "too_close_to_tell": 9}}, "rev-vdW-DF2 against r²SCAN+rVV10": {"on_each_member's_sign": {"agree": 5, "disagree": 0}, "on_each_pair's_order": {"agree": 1, "disagree": 0, "too_close_to_tell": 9}, "mean_difference": 0.036, "mean_absolute_difference_as_percent_of_the_mean_size": 8.5, "mean_absolute_difference_in_changes_between_members_as_percent_of_their_mean_size": 60.0}, "RPBE-D3 against r²SCAN+rVV10": {"on_each_member's_sign": {"agree": 5, "disagree": 0}, "on_each_pair's_order": {"agree": 2, "disagree": 0, "too_close_to_tell": 8}, "mean_difference": -0.032, "mean_absolute_difference_as_percent_of_the_mean_size": 9.4, "mean_absolute_difference_in_changes_between_members_as_percent_of_their_mean_size": 76.7}, "HSE06-D3 against r²SCAN+rVV10": {"on_each_member's_sign": {"agree": 5, "disagree": 0}, "on_each_pair's_order": {"agree": 2, "disagree": 0, "too_close_to_tell": 8}, "mean_difference": -0.122, "mean_absolute_difference_as_percent_of_the_mean_size": 28.6, "mean_absolute_difference_in_changes_between_members_as_percent_of_their_mean_size": 73.3}, "ωB97M-V against r²SCAN+rVV10": {"on_each_member's_sign": {"agree": 5, "disagree": 0}, "on_each_pair's_order": {"agree": 5, "disagree": 0, "too_close_to_tell": 5}, "mean_difference": -0.104, "mean_absolute_difference_as_percent_of_the_mean_size": 24.4, "mean_absolute_difference_in_changes_between_members_as_percent_of_their_mean_size": 30.0}}}]}